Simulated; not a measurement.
{"property": "local vibrational modes of a defect", "host": "monoclinic HfO₂", "formula": "HfO2", "defect": "an interstitial H", "symbol": "H_i", "charge": "+1", "space_group_of_the_host": "P2_1/c", "series": ["Local modes of an interstitial atom in monoclinic HfO₂", "Local modes of H_i in monoclinic HfO₂, by charge", "Local modes of H_i(+1) across hosts"], "method": "Every value is calculated by DFT, and not measured, in the plane-wave PAW program VASP 6.6.1, and is in the meta-GGA r²SCAN unless it's under another method's name. The cell has 96 sites, on the lattice of r²SCAN in our DFT code, with one mean-value k-point, a cutoff of 500 eV and the PAW files H_GW, Hf_sv_GW and O_GW_new. Its charge has a uniform background, and its forces no correction for that. Each run began with a rough one in PBEsol, from neutral atoms, whose mismatch in charge can set off a BRMIX warning there. The form and spin that it starts from were the lowest at this charge in HSE06, in a search of many sites, shapes and spins in our DFT code, on an earlier build, in which this charge is stable for some Fermi levels. That leaves out states whose carrier spreads into the host's bands. Such a search misses a lower form in about 4% of cases. r²SCAN relaxed that start, and moved the light atom (H#1) by ±0.02 Å along three axes. The other force constants began as the perfect supercell's in r²SCAN, with guessed springs for new bonds. Those that a local mode needs were then calculated, by further moves along it, until at least 95% of it lay along calculated moves. That analysis is by our own code. To compare methods, the screened hybrid HSE06 and the GGAs PBEsol and RPBE were each set to relax the defect in that cell, and to move it there along the highest of those modes, up to three (only the highest of a degenerate set), allowing for a small change in their shape. All keep that one lattice. Each method's own would change its values. A stretch's anharmonic levels solve Schrödinger's equation on r²SCAN's curve along that mode alone. That leaves out its coupling to bends, rotation and the neighbours' own motion, which matters most for H between two atoms or in a strong hydrogen bond. There is no dispersion term, spin–orbit coupling, temperature or zero-point expansion of the lattice.", "lab_check": "For modes of H, r²SCAN passed a check against 43 measured lines, mostly stretches, in Si, Ge, III–V and II–VI compounds and oxides. Taking the anharmonic fundamental where one is given, it was 3.3% off on average and 12% at worst, and its changes between defects in one host were 15% off, with the right sign in all 61 that were over 3%. Ten of those stretches have only a harmonic value, which was 5% too high on average. With the same anharmonic shifts, HSE06 was about 4% off (mostly too high), PBEsol 6% (mostly too low) and RPBE 3%. Over both H and heavier atoms, 45 isotope shifts were 4.6% off. Most of the measured lines were read in abstracts, reviews and tables, and no mode in a gap of the host's bands was among them.", "known_error": "In 95 defects in oxides, nitrides and other crystals with wide gaps, a cell of about twice this size changed local modes by 0.5% on average and 2.6% at most, but for one that relaxed otherwise. A 2×2×2 k-mesh changed those of about 120 defects by 0.2% on average and 3% at most. Harder PAW files at 950 eV changed 115 defects' modes by 0.5% on average and 7% at most. Moving every atom changed three defects' by at most 0.2%. A mode near a band's edge can count as local in one cell and not in another, and one can be missed if it's weakly localised, above all in a gap, or if it lies mostly on a displaced neighbour. Under 1,000 cm⁻¹ HSE06's values, which come from its forces, are now and then rough. ", "definitions": "A local mode here lies outside the perfect crystal's phonon bands (over 1% above their top, or in a gap and 2.5% clear of them), and has at least 30% of its kinetic energy on the light atoms and their neighbours. The defect's other atoms may have modes of their own, which are given apart, and only where they were calculated and lie over 2% above the bands. The point group is that of the atoms within about 3 Å of the defect, to 0.05 Å. Modes that it makes degenerate are given as one, at their mean, since the cell's shape and its k-points can split them, and can lower the point group too. Wavenumbers are harmonic unless they're called anharmonic, and are for each element's commonest isotope. Whether a mode shows in infrared absorption or Raman scattering isn't calculated. A light atom's force constants and own wavenumbers are with every other atom held, along its three principal axes, and aren't lines of a spectrum. Its quartiles are those of the wavenumbers among which its kinetic energy along that axis is shared once all atoms move. Inside the host's bands these are rough, since they rest mostly on the perfect crystal's force constants, and are no sharp lines. A small v is a vacancy.", "structure_in_r²SCAN": {"shape": "One H lies between the sites, with 1 O at 0.98 Å.", "point_group": "C1", "atoms_Å": {"H#1": "0.000 0.000 0.000", "O#2": "-0.370 0.767 0.484", "Hf#3": "-2.317 -0.212 0.361", "O#4": "-0.976 -1.625 -0.357"}, "largest_force_left_eV/Å": 0.008}, "electrons_in_r²SCAN": {"net_spin_μB": 0, "least_gap_within_one_spin_at_the_k_point_eV": 4.77, "energies_of_other_net_spins_above_it_unrelaxed_eV": {"2 μB": 4.79}}, "top_of_the_host's_phonon_bands_in_r²SCAN": "820 cm⁻¹, from the force constants of a perfect cell of 144 sites. Those lack the long-range field of the longest longitudinal optical waves, which may lie higher, or in a gap. Without that field a gap among the optical bands can also close, and a mode in it then isn't listed.", "local_modes": [{"r²SCAN_wavenumber_cm⁻¹": 3485, "degeneracy": 1, "lies": "325% above the host's phonon bands", "motion": "It mainly stretches O#2–H#1.", "shares_of_its_kinetic_energy": {"H#1": 0.94, "O#2": 0.06}, "moves_for_a_longest_of_1": {"H#1": "0.42 -0.76 -0.50", "O#2": "-0.02 0.05 0.03"}, "changes_of_bonds_with_those_moves": {"H#1–O#2": 1.06, "H#1–Hf#3": 0.42}, "isotopes_in_r²SCAN": [{"change": "D in place of H at H#1", "wavenumber_cm⁻¹": 2534, "shift_cm⁻¹": -951.1, "ratio_of_H's_to_D's": 1.375}, {"change": "¹⁸O in place of ¹⁶O at O#2", "wavenumber_cm⁻¹": 3474, "shift_cm⁻¹": -10.9}], "anharmonic_in_r²SCAN": {"fundamental_cm⁻¹": 3290, "change_from_the_harmonic_%": -5.6, "first_overtone_cm⁻¹": 6376, "fundamental_with_D_cm⁻¹": 2432, "ratio_of_H's_to_D's": 1.353, "change_in_O#2–H#1_in_Å_and_energy_in_eV": ["-0.257 2.876", "-0.128 0.487", "0.000 0.000", "0.128 0.259", "0.257 0.779", "0.385 1.334", "0.514 1.830"], "notes": ["Of the terms that are left out, the neighbours' giving way to its mean pull would by itself lower it by roughly 2%."]}, "by_method_cm⁻¹": {"r²SCAN": 3485, "HSE06": 3551, "PBEsol": 3244, "RPBE": 3416}, "methods'_range_as_%_of_their_mean": 8.9}, {"r²SCAN_wavenumber_cm⁻¹": 956, "degeneracy": 1, "lies": "17% above the host's phonon bands", "motion": "H#1 moves across its bond to O#2: a bend, or wag.", "shares_of_its_kinetic_energy": {"H#1": 0.89, "O#2": 0.06}, "moves_for_a_longest_of_1": {"H#1": "0.83 0.54 -0.18", "O#2": "-0.04 -0.05 0.00"}, "changes_of_bonds_with_those_moves": {"H#1–Hf#3": 0.89}, "isotopes_in_r²SCAN": [{"change": "D in place of H at H#1", "no_value": "It then mixes with other modes, or no longer counts as local."}, {"change": "¹⁸O in place of ¹⁶O at O#2", "wavenumber_cm⁻¹": 953, "shift_cm⁻¹": -3.2}], "by_method_cm⁻¹": {"r²SCAN": 956, "HSE06": 983, "PBEsol": 926, "RPBE": 919}, "methods'_range_as_%_of_their_mean": 6.8}], "light_atoms_in_r²SCAN": [{"atom": "H#1", "neighbours_Å": {"O#2": 0.979, "Hf#3": 2.355}, "angle_between_them_°": 68, "nearest_N_O_or_F_that_it_faces": "O#4, at 1.93 Å from it and 2.61 Å from O#2, with an angle of 124° at the H", "principal_axes": [{"axis": "-0.42 0.76 0.50", "force_constant_eV/Å²": 42.5, "own_wavenumber_cm⁻¹": 3387, "quartiles_cm⁻¹": [3480, 3480, 3480]}, {"axis": "0.82 0.55 -0.15", "force_constant_eV/Å²": 3.16, "own_wavenumber_cm⁻¹": 923, "quartiles_cm⁻¹": [960, 960, 960]}, {"axis": "0.39 -0.35 0.85", "force_constant_eV/Å²": 2.09, "own_wavenumber_cm⁻¹": 751, "quartiles_cm⁻¹": [760, 780, 800]}], "harmonic_zero_point_energy_saved_by_D_meV": 89}], "bonds_by_method_Å": {"H#1–O#2": {"r²SCAN": 0.979, "HSE06": 0.976, "PBEsol": 0.999, "RPBE": 0.984}, "H#1···O#4": {"r²SCAN": 1.929, "HSE06": 1.919, "PBEsol": 1.857, "RPBE": 1.926}}, "host_crystal": {"primitive_cell_Å": ["5.1136 0.0000 -0.0068", "0.0000 5.1816 0.0000", "-0.8647 0.0000 5.2237"], "supercell_matrices": {"96 sites": [[0, 0, -2], [2, 0, 1], [-1, -2, 0]]}}, "run_times": ["r²SCAN relaxation, force constants and local modes, in VASP, in the small cell (97 atoms): 2,524 s on 16 vCPUs (AMD EPYC).", "HSE06 relaxation and displacements, in VASP, in the small cell (97 atoms): 3,189 s on 32 vCPUs (AMD EPYC).", "PBEsol relaxation and displacements, in VASP, in the small cell (97 atoms): 1,978 s on 16 vCPUs (AMD EPYC).", "RPBE relaxation and displacements, in VASP, in the small cell (97 atoms): 1,086 s on 16 vCPUs (AMD EPYC).", "r²SCAN single point at another spin, in VASP, in the small cell (97 atoms): 232 s on 32 vCPUs (AMD EPYC)."]}